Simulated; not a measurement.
{"formula": "Hf2WO4(PO4)2", "space_group": "Pbcn", "property": "Bader charges", "method": {"name": "r²SCAN, with Bader's analysis of the density", "program": "our DFT code", "known_error": "In our tests on over 100 crystals, our DFT code's and VASP's mean charges of an element differed by 0.01 e in the median, and by about 0.3 e at most, in perchlorates, where our DFT code's match a calculation with all the electrons."}, "notes": ["Sites are numbered by element in the order of the structure's list, and are given only where an element's atoms differ by 0.05 e or more.", "A Bader charge is not an oxidation state: in a salt it's usually smaller, and in an alloy it also counts how the atoms share the space.", "Our own script averages the atoms' charges, and gives any maximum of the density on a bond between two like atoms of a non-metal or metalloid to those atoms.", "The values leave out spin–orbit coupling.", "The remaining notes are on the crystal's structure and ground state.", "In a wide-gap oxide of Ti, V, Nb, Ta, Mo or W, the gap in r²SCAN is typically 0 to 15% below the measured edge of absorption, by our tests."], "values": {"mean_charges_e": {"Hf": 2.85, "W": 3.03, "P": 3.93, "O": -1.38}, "charges_of_unlike_sites_e": {"O1": -1.53, "O2": -1.13, "O3": -1.12, "O4": -1.51, "O5": -1.5, "O6": -1.51}, "mean_basin_volumes_Å3": {"Hf": 10.0, "W": 12.1, "P": 2.7, "O": 17.7}}, "structure": {"cell": {"a": 12.321, "b": 9.174, "c": 9.354}, "sites": [["Hf", "8d", 0.1306, 0.226, 0.0484], ["W", "4c", 0, 0.5388, 0.25], ["P", "8d", 0.1436, 0.1169, 0.395], ["O", "8d", 0.0275, 0.17, 0.4165], ["O", "8d", 0.0706, 0.3492, 0.8732], ["O", "8d", 0.0943, 0.426, 0.1595], ["O", "8d", 0.152, 0.0458, 0.9291], ["O", "8d", 0.1772, 0.1414, 0.2387], ["O", "8d", 0.2192, 0.2012, 0.495]], "relaxed_in": "r²SCAN", "starting_structure": "a guess, made by putting other elements into another crystal's structure, and relaxing or resizing it with learned potentials"}, "ground_state": {"method": "r²SCAN", "program": "our DFT code", "energy_above_hull_meV_per_atom": 0, "magnetic_order": "none"}, "notes_on_the_results": {"notes": ["The basins leave out 5% of the cell, where the density is under 0.001 electrons per bohr³."]}, "run_times": {"this_property": ["Our DFT code, r²SCAN single point with Bader charges (68 atoms, 36 k-points): 2.0 min on 16 vCPUs (Intel Xeon)."]}}